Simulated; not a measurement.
{"film": "amorphous In–Zn oxide (In:Zn = 5:1)", "defect": "one H in an oxygen vacancy", "series": "Single H atoms in oxygen vacancies in amorphous In–Zn oxide (In:Zn = 5:1), from site to site", "method": "Plane-wave PAW DFT in our DFT code, at the one k-point (¼, ¼, ¼) and at the film's own fixed lattice. r²SCAN found the structures, with the middle of a smooth cutoff at 330 eV in the searches and then at 540 eV. HSE06, DD-PBE0 and HISS are single points at those structures, at 510 eV. DD-PBE0 has 1/ε∞ = 0.244 of exact exchange, by the film's calculated ε∞, and HISS is a double range-separated hybrid. An even number of electrons was relaxed without spin, and then tested for a lower magnetic state in r²SCAN, but in the hybrids only at saddles with a narrow gap. \"HSE06, relaxed\" is no single point, but has each structure converged again in HSE06. At each charge DFT relaxed starting structures about the site, and for a full shell that stayed there a learned potential proposed more. The lowest form at the site was taken, which needn't be the lowest in the cell. Where hops were searched, it then settled, step by step, into any lower minimum that it reaches with its electrons kept, either over less than 0.2 eV or, if that minimum is no hop away, by a way no higher than its lowest hop. Values are for the settled form unless they say otherwise. Only forms with the H on metal were searched, and a hydroxyl beside trapped electrons may lie lower. Further electrons count as the defect's if a metal within 4.2 Å of the H has a good share of them, so their trap may be a new bond beside it. Some starts at −1 moved metals or an O by 1 to 3 Å to make room for one, and how fast such a form arises is unknown. The learned potential followed up only the first round of those starts, and only where that gave a new or lower form. A hop moves an O or H by over 1.5 Å to another site, or changes what an H is bonded to. It keeps any trapped electrons at every minimum and saddle on its way, and in r²SCAN has a barrier back of at least 0.15 eV. Its barrier is r²SCAN's highest saddle over the start, with no zero-point energy or correction for images. Where it has several, those within 0.1 eV of that one were tested too, and some lower ones, as where its prefactor is large. Its rate adds the waiting time over any of them that lengthens the wait by a quarter or more in some method. An untested one may still be the slowest. A rate is along that one way, and counts no time in any minimum but the start. A hop's end may fall further. A single hop may be undone, so these aren't the activation energies of diffusion. Climbing-image nudged elastic bands (NEBs) ran towards the likeliest neighbouring minima. A saddle was sought at each hump, and any that converged was relaxed down both sides, until saddles, or NEBs with no hump, joined the two ends, or a few rounds had run. The lowest hops found are given, with each sort of end in turn. Rates are from harmonic transition-state theory with quantum modes and no thermal expansion, times Skodje and Truhlar's tunnelling factor for a parabolic barrier. A prefactor is one saddle's rate divided by exp(−barrier/kT), so it includes the zero-point energy, which the barrier leaves out. Every method's rate has r²SCAN's prefactor, in which any other mode within 15 cm⁻¹ of zero counts as 15. The modes are the whole cell's, at the lower cutoff. Structures and charges are r²SCAN's. In, Ga and Zn count as bonded to O within 2.65, 2.35 and 2.5 Å, and to H within 2.45, 2.2 and 2.25. A bond to O is broken or made if it passes that by 0.15 Å on both sides. Coordinates are in Å from the O, the vacant site, the H or the middle of two H.", "film's_making": "The film is modelled by 7 cubic, periodic and stoichiometric cells of 174 atoms, with no surface and no hydrogen of their own. A learned potential cooled each from a melt, at 30 K/ps from 1,900 to 700 K, at no pressure. Most compositions were cooled more slowly, but those like this one then tend to crystallise. 1 more of this film's cells was dropped for beginning to crystallise. r²SCAN relaxed the cells to zero pressure, though a cube keeps a shear stress of about 1 GPa, and aged them: it put a vacancy (neutral, and +2) or a proton at each O, or a hydride beside each metal atom, relaxed, undid that and relaxed again, and kept any form that was over 0.04 eV lower with no O–O or metal–metal bond. A wider search can still find lower ones. A sputtered or ALD film isn't made so, and its structure may differ.", "known_errors": "At 34 sites r²SCAN's search was repeated with twice the effort and another seed. Of their 50 lowest barriers, 37 stayed within 0.05 eV. The rest moved by a median of 24%, and three several-fold, mostly as the defect began in another form. At the full cutoff and with opposite finite differences, 12 hops' r²SCAN prefactors moved by 0.08 of a decade (root mean square; 20%), but the harmonic approximation itself wasn't tested. Converged again in cells eight times as large, in r²SCAN at the lower cutoff, 61 barriers moved by 0.10 eV (root mean square; 12% of their mean), and most where the defect rearranges the film widely. Nine more had saddles whose filled level lay over r²SCAN's conduction edge or within 0.3 eV of it, and at least four of those ionised. Even with their electrons kept at the defect, the nine fell by 25% on average (17% in HSE06 at those structures), and two by over 75%. At the same structures, 31 r²SCAN barriers differed in VASP by 0.05 eV (root mean square; 6%). Against the RPA at the same structures, 36 barriers of defects with H were on average 12% lower in r²SCAN, and 7 to 8% in HSE06 and DD-PBE0, while HISS's scattered by 12%. For 24 of bare vacancies, the root mean square difference was 5% in HSE06 and DD-PBE0, 10% in r²SCAN and 14% in HISS.", "lab_check": "We found no measured barrier or rate that is known to be this defect's, so these values are unchecked. Models of films' anneals and transistors' drift that were built on like calculations have missed their tests against measurements.", "cell": {"atoms": "In60 Zn12 O102", "side_Å": 13.3, "film's_density_g/cm³": 6.63}, "site": "cell 1, site 140 (In3Zn), an O that was chosen at random, apart from its cell's others", "charges": [{"charge": "+1", "start": {"vacant_O_site_in_the_perfect_film": {"its_metals_(and_how_many_O_each_has)": "Zn at 2.07 Å (5 O), In at 2.13 Å (5 O), In at 2.36 Å (6 O), In at 2.42 Å (6 O)", "Bader_charge_e": -1.3, "electron's_potential_energy_over_the_mean_at_O_eV": -0.05}, "hydrogen_is": "H on metal", "hydrogen": [{"nearest_O_Å": 2.666, "its_metals": "In at 1.83 Å (4 O), In at 2.31 Å (5 O)", "Bader_charge_e": -0.45}]}, "search": "36 relaxations at neighbouring places, 23 NEBs and 28 saddles", "ionising": "It can give electrons to the conduction band, as it becomes a hydroxyl. In r²SCAN the lowest such way found has its top 1.32 eV over the start. That is only an upper bound, and has no rate, since the band lies well over its true edge at this k-point.", "hops": [{"hop": "from H on metal to a hydroxyl", "saddles_on_the_way": 1, "H_moves_Å": [1.77], "film's_change": {"furthest_move": "In by 0.18 Å"}, "saddle": {"its_unstable_mode_moves_most": "H", "hydrogen": [{"nearest_O_Å": 1.452, "its_metals": "In at 2.00 Å (4 O)", "Bader_charge_e": -0.02}], "atoms_within_3.5_Å_of_the_moving_H_xyz": "H 0.00 0.00 0.00; O -1.18 0.83 0.13; In 1.39 -1.10 -0.92; In -0.50 -2.15 1.40; In -0.96 1.44 2.09; O -1.79 -2.14 -0.22; O 0.44 1.52 -2.41; In -0.90 2.71 -0.83; O -1.13 -0.56 2.77; In -2.98 -0.46 -0.52; O 0.47 -1.76 -2.64; O 1.00 -3.09 0.16; O 2.88 0.50 -1.41; In 2.46 2.16 -0.24; O 0.97 1.57 2.83; O 0.86 3.29 0.28", "imaginary_wavenumber_cm⁻¹": 1200}, "end": {"hydrogen_is": "a hydroxyl", "hydrogen": [{"nearest_O_Å": 0.99, "next_O_Å": 2.72, "between_those_O_Å": 3.12, "nearest_O's_metals": "In at 2.14 Å (4 O), In at 2.17 Å (6 O), In at 2.37 Å (6 O)", "Bader_charge_e": 0.52}], "trapped_electrons": {"of_the_highest_filled_level": "In with 4 O has 20% (and gains 0.72 e)"}}, "end_over_the_start_eV": {"r²SCAN": 0.13, "HSE06": 0.09, "DD-PBE0": 0.11, "HISS": 0.33, "HSE06, relaxed": 0.05}, "barrier_eV": {"r²SCAN": 0.76, "HSE06": 0.84, "DD-PBE0": 0.84, "HISS": 1.07, "HSE06, relaxed": 0.83}, "barrier's_range_across_methods": {"eV": 0.31, "percent_of_their_mean": 35}, "zero-point_change_eV": -0.07, "rates": {"100 °C": {"prefactor_THz": 280.0, "log10_of_the_rate_per_second": {"r²SCAN": 4.1, "HSE06": 3.1, "DD-PBE0": 3.0, "HISS": 0.0, "HSE06, relaxed": 3.2}, "range_in_decades": 4.2, "H's_rate_over_D's": 3.2}, "250 °C": {"prefactor_THz": 100.0, "log10_of_the_rate_per_second": {"r²SCAN": 6.7, "HSE06": 5.9, "DD-PBE0": 5.9, "HISS": 3.7, "HSE06, relaxed": 6.0}, "range_in_decades": 3.0, "H's_rate_over_D's": 2.0}, "400 °C": {"prefactor_THz": 72.0, "log10_of_the_rate_per_second": {"r²SCAN": 8.1, "HSE06": 7.6, "DD-PBE0": 7.5, "HISS": 5.8, "HSE06, relaxed": 7.6}, "range_in_decades": 2.3, "H's_rate_over_D's": 1.7}}}, {"hop": "from H on metal to a hydroxyl", "saddles_on_the_way": 1, "H_moves_Å": [2.98], "film's_change": {"furthest_move": "Zn by 0.50 Å", "bonds_broken": "1 Zn–O", "bonds_made": "1 Zn–O"}, "saddle": {"its_unstable_mode_moves_most": "H", "hydrogen": [{"nearest_O_Å": 1.506, "its_metals": "In at 1.91 Å (4 O), In at 2.14 Å (5 O)", "Bader_charge_e": -0.01}], "atoms_within_3.5_Å_of_the_moving_H_xyz": "H 0.00 0.00 0.00; O -1.23 -0.85 0.16; In 1.83 -0.04 -0.56; In -0.03 -1.01 1.89; O -1.08 2.16 0.61; O 1.44 -2.02 0.64; O 0.97 -0.66 -2.32; In -2.60 0.77 -0.08; O -2.20 0.90 -2.23; In 0.05 1.03 -3.18; O -0.72 0.59 3.22; O 0.83 2.66 -1.96", "imaginary_wavenumber_cm⁻¹": 1243}, "end": {"hydrogen_is": "a hydroxyl", "hydrogen": [{"nearest_O_Å": 0.999, "next_O_Å": 1.75, "between_those_O_Å": 2.74, "nearest_O's_metals": "In at 2.20 Å (6 O), In at 2.23 Å (5 O), In at 2.25 Å (6 O)", "Bader_charge_e": 0.61}], "trapped_electrons": {"of_the_highest_filled_level": "In with 4 O has 24% (and gains 0.69 e), In with 5 O has 7% (and gains 0.19 e)", "closest_of_those_metals": "In–In at 3.06 Å, against 3.21 in the perfect film"}}, "end_over_the_start_eV": {"r²SCAN": -0.57, "HSE06": -0.57, "DD-PBE0": -0.55, "HISS": -0.3, "HSE06, relaxed": -0.59}, "barrier_eV": {"r²SCAN": 1.39, "HSE06": 1.47, "DD-PBE0": 1.48, "HISS": 1.72, "HSE06, relaxed": 1.47}, "barrier's_range_across_methods": {"eV": 0.33, "percent_of_their_mean": 22}, "zero-point_change_eV": -0.05, "rates": {"100 °C": {"prefactor_THz": 230.0, "log10_of_the_rate_per_second": {"r²SCAN": -4.5, "HSE06": -5.5, "DD-PBE0": -5.7, "HISS": -8.9, "HSE06, relaxed": -5.5}, "range_in_decades": 4.4, "H's_rate_over_D's": 3.1}, "250 °C": {"prefactor_THz": 94.0, "log10_of_the_rate_per_second": {"r²SCAN": 0.5, "HSE06": -0.2, "DD-PBE0": -0.3, "HISS": -2.6, "HSE06, relaxed": -0.2}, "range_in_decades": 3.2, "H's_rate_over_D's": 1.9}, "400 °C": {"prefactor_THz": 68.0, "log10_of_the_rate_per_second": {"r²SCAN": 3.4, "HSE06": 2.8, "DD-PBE0": 2.7, "HISS": 0.9, "HSE06, relaxed": 2.8}, "range_in_decades": 2.5, "H's_rate_over_D's": 1.7}}}, {"hop": "H moves among the metals", "saddles_on_the_way": 1, "H_moves_Å": [4.2], "film's_change": {"furthest_move": "In by 0.63 Å", "move_over_0.5_Å": "1 In", "bonds_broken": "1 In–O"}, "saddle": {"its_unstable_mode_moves_most": "H", "hydrogen": [{"nearest_O_Å": 2.172, "its_metals": "In at 1.73 Å (4 O), In at 2.30 Å (6 O)", "Bader_charge_e": -0.37}], "atoms_within_3.5_Å_of_the_moving_H_xyz": "H 0.00 0.00 0.00; In -0.18 -1.70 0.24; O 1.60 1.28 0.71; In 0.65 1.90 -1.12; O -1.45 1.90 -0.37; O -2.07 -1.58 -0.50; O -0.14 0.52 -2.67; In -2.31 0.25 -1.48; O 1.86 -1.88 1.06; In 2.79 -0.05 1.68; O 0.58 -2.78 -1.64; In 0.84 2.78 1.84; O -0.89 -2.63 2.07", "imaginary_wavenumber_cm⁻¹": 199}, "end": {"hydrogen_is": "H on metal", "hydrogen": [{"nearest_O_Å": 2.523, "its_metals": "In at 1.91 Å (4 O), In at 1.93 Å (4 O)", "Bader_charge_e": -0.44}]}, "end_over_the_start_eV": {"r²SCAN": 1.17, "HSE06": 1.18, "DD-PBE0": 1.18, "HISS": 1.23, "HSE06, relaxed": 1.17}, "barrier_eV": {"r²SCAN": 2.33, "HSE06": 2.22, "DD-PBE0": 2.23, "HISS": 2.2, "HSE06, relaxed": 2.18}, "barrier's_range_across_methods": {"eV": 0.15, "percent_of_their_mean": 7}, "zero-point_change_eV": 0.04, "rates": {"100 °C": {"prefactor_THz": 7.7, "log10_of_the_rate_per_second": {"r²SCAN": -18.5, "HSE06": -17.1, "DD-PBE0": -17.3, "HISS": -16.9, "HSE06, relaxed": -16.6}, "range_in_decades": 2.0, "H's_rate_over_D's": 1.1}, "250 °C": {"prefactor_THz": 11.0, "log10_of_the_rate_per_second": {"r²SCAN": -9.4, "HSE06": -8.4, "DD-PBE0": -8.4, "HISS": -8.2, "HSE06, relaxed": -8.0}, "range_in_decades": 1.4, "H's_rate_over_D's": 1.2}, "400 °C": {"prefactor_THz": 14.0, "log10_of_the_rate_per_second": {"r²SCAN": -4.3, "HSE06": -3.5, "DD-PBE0": -3.6, "HISS": -3.3, "HSE06, relaxed": -3.2}, "range_in_decades": 1.1, "H's_rate_over_D's": 1.2}}}]}], "note_on_the_runs": "A run of rough relaxations has up to four, with the time of all and the steps of the longest.", "run_times": ["rough r²SCAN relaxations of a search, in our DFT code, 9 runs (174 atoms): 374 to 636 s each on 8 vCPUs (AMD EPYC).", "rough r²SCAN bands, with their saddles and descents, in our DFT code, 23 runs (174 atoms): 137 to 2,034 s each on 8 vCPUs (AMD EPYC, Intel Xeon).", "r²SCAN saddle search and single point, in our DFT code, 4 runs (174 atoms): 241 to 392 s each on 8 vCPUs (AMD EPYC).", "single points in HSE06, DD-PBE0, HISS, with the search for lower states, in our DFT code, 6 runs (174 atoms): 38 to 103 s each on one H200.", "HSE06 saddle search and single point, in our DFT code, 3 runs (174 atoms): 34 to 42 s each on one H200.", "r²SCAN relaxation and single point, in our DFT code, 3 runs (174 atoms): 281 to 403 s each on 8 vCPUs (AMD EPYC, Intel Xeon).", "HSE06 relaxation and single point, in our DFT code, 3 runs (174 atoms): 20 to 23 s each on one H200.", "the whole cell's rough r²SCAN force constants, by finite differences, in our DFT code, 4 runs (174 atoms): 171 to 182 s each on one H200."]}